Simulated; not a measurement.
{"material": "P6₃/mmc Na₃Sb(10-10) on Pnma SrCaSi(001)", "family": "junctions of semiconductors and insulators", "design": {"substrate": "SrCaSi", "film": "Na3Sb", "fit": 1}, "method": "One abrupt interface between two stoichiometric slabs in vacuum, at 0 K, with the film strained to the substrate. Indices are on the axes of each space group's standard setting. Each crystal was relaxed beforehand in r²SCAN+rVV10 in VASP. The learned potential PET-MAD ranked its faces and endings, and with D3 chose the arrangement, and but for magnetic metals and some other magnets set the film's thinning and inner displacements and each slab's far face, which DFT holds as they are. r²SCAN+rVV10 in our DFT code (PAW, 480 eV, dipole correction) relaxed up to 6 Å on each side of the interface, and the same atoms of each slab alone, for up to three pairs of endings. The values are those of the pair with the highest work of separation less the cost of its two cuts, which is the potential's less what the bare slabs gain in DFT. Band edges are those of the unstrained bulk crystals in HSE06, plus any spin–orbit shift from r²SCAN in VASP, lined up by the atoms' potentials in each slab's middle, and followed to the interface along any field there.", "check_against_measurements": {"summary": "The valence offsets were compared with published measurements on 103 pairs, whatever face was measured, and the conduction offsets on 40, many of them derived from measured gaps. They were 0.91 and 0.93 eV off (root mean square). Half of the valence offsets were within 0.38 eV, but 19 missed by over 1 eV, and the worst by 3.9 eV. Sorted afterwards, those with a face that is said to be made neutral by a partly filled plane, or with a warning of a field, did no better than predicting no change, and those with a gap of over 6 eV were about 1.2 eV off. The work and the dipole are unchecked. About a fifth of the library was added after this comparison: most of its magnets, ordered alloys and semimetals, every crystal of over 24 atoms, and those with Pr, Nd or a noble gas.", "properties": {"valence offset": {"bar": "missed, with a mean error in a change of 0.92 eV, against a bar of 0.35 and 1.76 for predicting no change", "least_change_taken_as_resolved": "0.95 eV"}, "conduction offset": {"bar": "missed, with a mean error in a change of 0.70 eV, against a bar of 0.35 and 1.42 for predicting no change", "least_change_taken_as_resolved": "0.95 eV"}}}, "warnings": ["Nothing tests how far the two crystals would react in time, or whether this interface could be grown. Other faces, endings or oxygen contents can give very different values."], "caution": "Some of these results are doubtful; see the notes after them.", "substrate": {"formula": "SrCaSi", "space_group": "Pnma", "lattice_lengths_A": [8.066, 4.911, 9.105], "face": "(001)", "cells_in_the_ending": 1, "outer_planes_before_relaxing": "Sr, CaSi at 0.8 Å, CaSi at 2.5 Å", "on_the_relaxed_bare_face": "each element's outermost atom lies at a depth of 0.0 Å for Sr, 0.8 Å for Si and 0.8 Å for Ca", "hse06_gap_eV": 0.84, "r2scan_rvv10_gap_without_spin_orbit_coupling_eV": 0.67, "spin_orbit_coupling_included": true, "bare_ionisation_energy_eV": 2.73, "bare_electron_affinity_eV": 1.89}, "film": {"formula": "Na3Sb", "space_group": "P6_3/mmc", "lattice_lengths_A": [5.298, 5.298, 9.427], "face": "(10-10)", "cells_in_the_ending": 1, "outer_planes_before_relaxing": "Na, Na₂Sb at 1.5 Å (the cut goes through a plane of Na₂, and leaves it partly filled, with Na)", "on_the_relaxed_bare_face": "each element's outermost atom lies at a depth of 0.0 Å for Na and 1.5 Å for Sb", "note": "The lattice lengths are the unstrained crystal's, and the bare levels the strained film's.", "hse06_gap_eV": 0.89, "r2scan_rvv10_gap_without_spin_orbit_coupling_eV": 0.99, "spin_orbit_coupling_included": true, "bare_ionisation_energy_eV": 3.13, "bare_electron_affinity_eV": 2.25}, "fit": "3 cells of Na₃Sb(10-10) on 4 of SrCaSi(001), with [0001] along [010], in 158.5 Å² and 240 atoms; the film is strained by +4.2% and +1.5% in the plane and −0.8% along its normal", "values": {"valence_offset_eV": -0.74, "conduction_offset_eV": -0.7, "work_of_separation_J_per_m2": 0.62, "shortest_distance_across_A": 3.03, "interface_dipole_eV": -0.34, "alignment": "staggered (type II), with the lower conduction edge in Na₃Sb and the higher valence edge in SrCaSi"}, "standard_errors": {}, "definitions": {"valence_offset_eV": "The film's valence edge less the substrate's.", "conduction_offset_eV": "The film's conduction edge less the substrate's.", "work_of_separation_J_per_m2": "The energy to part the interface into two relaxed slabs, with the film still strained.", "shortest_distance_across_A": "The shortest distance between an atom of the substrate and one of the film.", "interface_dipole_eV": "How far joining raises the film's levels against the substrate's, from where a common vacuum level puts them."}, "search": ["the learned potential PET-MAD, with D3's dispersion, relaxed 32 placings, and has a work of separation of 0.74 J/m² for this one", "SrCaSi ends, before relaxing and in one cell of its face, in Sr, CaSi at 0.8 Å, CaSi at 2.5 Å", "Na₃Sb ends, before relaxing and in one cell of its face, in Na, Na₂Sb at 1.5 Å (the cut goes through a plane of Na₂, and leaves it partly filled, with Na)"], "other_endings": [], "bonding": "shortest distance across 3.03 Å (Na–Sr, the film's atom first); contacts within 1.17 times their covalent radii and 0.7 Å of both atoms' shortest: Na–Sr 4.4 per nm² at 3.03–3.85 Å, Na–Si 3.8 per nm² at 3.03–3.24 Å, Sb–Sr 3.2 per nm² at 3.20–3.61 Å, Na–Ca 6.3 per nm² at 3.29–3.72 Å, Sb–Ca 1.3 per nm² at 3.54 Å", "structure": {"cell_A": [[9.822, 0.0, 0.0], [0.0, 16.132, 0.0], [0.0, 0.0, 60.48]], "symbols": "Sr Si Ca Ca Si Sr Sr Si Ca Ca Si Sr Sr Si Ca Ca Si Sr Sr Si Ca Ca Si Sr Sr Si Ca Ca Si Sr Sr Si Ca Ca Si Sr Sr Si Ca Ca Si Sr Sr Si Ca Ca Si Sr Sr Si Ca Ca Si Sr Sr Si Ca Ca Si Sr Sr Si Ca Ca Si Sr Sr Si Ca Ca Si Sr Sr Si Ca Ca Si Sr Sr Si Ca Ca Si Sr Sr Si Ca Ca Si Sr Sr Si Ca Ca Si Sr Sr Si Ca Ca Si Sr Sr Si Ca Ca Si Sr Sr Si Ca Ca Si Sr Sr Si Ca Ca Si Sr Na Na Na Sb Na Na Sb Na Na Na Na Sb Na Na Sb Na Na Na Na Sb Na Na Sb Na Na Na Na Sb Na Na Sb Na Na Na Na Sb Na Na Sb Na Na Na Na Sb Na Na Sb Na Na Na Na Sb Na Na Sb Na Na Na Na Sb Na Na Sb Na Na Na Na Sb Na Na Sb Na Na Na Na Sb Na Na Sb Na Na Na Na Sb Na Na Sb Na Na Na Na Sb Na Na Sb Na Na Na Na Sb Na Na Sb Na Na Na Na Sb Na Na Sb Na Na Na Na Sb Na Na Sb Na", "substrate_atoms": 120, "positions_from_the_learned_potential_A": [[3.68, 3.73, 7.75], [1.23, 1.97, 8.56], [1.22, 7.08, 8.57], [3.68, 1.13, 10.02], [3.68, 6.14, 10.18], [1.23, 3.94, 10.96], [1.23, 7.95, 12.24], [3.68, 2.15, 12.91], [3.68, 5.22, 13.2], [1.23, 2.84, 14.55], [1.23, 5.91, 14.84], [3.68, 0.17, 15.51], [3.68, 4.21, 16.8], [1.23, 1.88, 17.47], [1.23, 6.87, 17.76], [3.68, 1.19, 19.11], [3.68, 6.19, 19.4], [1.23, 3.86, 20.06], [1.23, 7.89, 21.35], [3.68, 2.15, 22.02], [3.68, 5.22, 22.31], [1.23, 2.84, 23.66], [1.23, 5.91, 23.95], [3.7, 0.13, 24.61], [3.54, 4.22, 25.9], [1.22, 1.88, 26.62], [1.23, 7.11, 27.04], [3.66, 1.11, 28.14], [3.72, 6.13, 28.38], [1.22, 4.63, 29.49], [3.68, 11.8, 7.75], [1.23, 10.04, 8.56], [1.22, 15.15, 8.57], [3.68, 9.2, 10.02], [3.68, 14.21, 10.18], [1.23, 12.0, 10.96], [1.23, 16.01, 12.24], [3.68, 10.22, 12.91], [3.68, 13.29, 13.2], [1.23, 10.91, 14.55], [1.23, 13.98, 14.84], [3.68, 8.24, 15.51], [3.68, 12.27, 16.8], [1.23, 9.95, 17.47], [1.23, 14.94, 17.76], [3.68, 9.26, 19.11], [3.68, 14.25, 19.4], [1.23, 11.93, 20.06], [1.23, 15.96, 21.35], [3.68, 10.22, 22.02], [3.68, 13.29, 22.31], [1.23, 10.91, 23.66], [1.23, 13.98, 23.95], [3.67, 8.24, 24.67], [3.69, 12.19, 25.98], [1.23, 10.05, 26.71], [1.23, 14.9, 26.81], [4.02, 9.14, 28.43], [3.64, 14.23, 28.43], [1.23, 12.0, 29.21], [8.6, 3.73, 7.75], [6.14, 1.97, 8.56], [6.13, 7.08, 8.57], [8.59, 1.13, 10.02], [8.59, 6.14, 10.18], [6.14, 3.94, 10.96], [6.14, 7.95, 12.24], [8.59, 2.15, 12.91], [8.59, 5.22, 13.2], [6.14, 2.84, 14.55], [6.14, 5.91, 14.84], [8.59, 0.17, 15.51], [8.59, 4.21, 16.8], [6.14, 1.88, 17.47], [6.14, 6.87, 17.76], [8.59, 1.19, 19.11], [8.59, 6.19, 19.4], [6.14, 3.86, 20.06], [6.14, 7.89, 21.35], [8.59, 2.15, 22.02], [8.59, 5.22, 22.31], [6.14, 2.84, 23.66], [6.14, 5.91, 23.95], [8.58, 0.13, 24.61], [8.74, 4.22, 25.89], [6.13, 1.79, 26.53], [6.14, 6.88, 26.76], [8.6, 1.12, 28.14], [8.55, 6.13, 28.36], [6.14, 3.92, 28.8], [8.6, 11.8, 7.75], [6.14, 10.04, 8.56], [6.13, 15.15, 8.57], [8.59, 9.2, 10.02], [8.59, 14.21, 10.18], [6.14, 12.0, 10.96], [6.14, 16.01, 12.24], [8.59, 10.22, 12.91], [8.59, 13.29, 13.2], [6.14, 10.91, 14.55], [6.14, 13.98, 14.84], [8.59, 8.24, 15.51], [8.59, 12.27, 16.8], [6.14, 9.95, 17.47], [6.14, 14.94, 17.76], [8.59, 9.26, 19.11], [8.59, 14.25, 19.4], [6.14, 11.93, 20.06], [6.14, 15.96, 21.35], [8.59, 10.22, 22.02], [8.59, 13.29, 22.31], [6.14, 10.91, 23.66], [6.14, 13.98, 23.95], [8.62, 8.24, 24.67], [8.59, 12.19, 25.98], [6.14, 9.96, 26.5], [6.14, 14.87, 26.86], [8.26, 9.13, 28.43], [8.63, 14.23, 28.44], [6.14, 12.24, 29.43], [1.24, 13.58, 52.73], [7.86, 0.13, 51.18], [4.4, 0.13, 51.18], [1.22, 0.14, 51.28], [9.42, 13.57, 49.75], [2.84, 13.57, 49.74], [6.13, 13.57, 49.94], [1.23, 0.13, 48.25], [6.14, 0.12, 48.31], [7.76, 13.57, 46.76], [4.5, 13.57, 46.76], [1.22, 13.57, 46.78], [9.41, 10.88, 45.25], [2.85, 10.88, 45.25], [6.14, 10.88, 45.23], [1.22, 13.57, 43.74], [6.13, 13.57, 43.73], [7.76, 0.12, 42.21], [4.5, 0.13, 42.21], [1.22, 0.13, 42.23], [9.41, 13.57, 40.7], [2.85, 13.57, 40.7], [6.14, 13.57, 40.68], [1.22, 0.13, 39.19], [6.13, 0.12, 39.18], [7.76, 13.57, 37.66], [4.5, 13.57, 37.66], [1.22, 13.57, 37.68], [9.41, 10.88, 36.15], [2.85, 10.88, 36.15], [6.14, 10.88, 36.13], [1.23, 13.47, 34.47], [6.12, 13.55, 35.0], [7.69, 0.05, 33.33], [4.58, 0.05, 33.32], [1.24, 0.14, 33.06], [1.21, 15.78, 30.0], [3.21, 13.9, 31.54], [6.13, 13.72, 32.23], [9.06, 13.85, 31.56], [1.24, 2.83, 52.73], [7.86, 5.51, 51.18], [4.4, 5.5, 51.18], [1.22, 5.52, 51.28], [9.42, 2.81, 49.75], [2.84, 2.82, 49.74], [6.13, 2.82, 49.94], [1.23, 5.5, 48.25], [6.14, 5.5, 48.31], [7.76, 2.81, 46.76], [4.5, 2.82, 46.76], [1.22, 2.81, 46.78], [9.41, 0.13, 45.25], [2.85, 0.13, 45.25], [6.14, 0.12, 45.23], [1.22, 2.82, 43.74], [6.13, 2.81, 43.73], [7.76, 5.5, 42.21], [4.5, 5.5, 42.21], [1.22, 5.5, 42.23], [9.41, 2.81, 40.7], [2.85, 2.81, 40.7], [6.14, 2.81, 40.68], [1.22, 5.5, 39.19], [6.13, 5.5, 39.18], [7.76, 2.81, 37.66], [4.5, 2.82, 37.66], [1.22, 2.81, 37.68], [9.41, 0.13, 36.15], [2.85, 0.13, 36.15], [6.14, 0.12, 36.13], [1.24, 2.8, 34.68], [6.15, 2.77, 34.76], [7.84, 5.23, 33.13], [4.47, 5.21, 33.2], [1.24, 5.37, 32.92], [9.29, 2.53, 31.94], [3.02, 2.55, 31.93], [6.15, 2.68, 31.73], [6.15, 15.82, 30.14], [1.24, 8.2, 52.73], [7.86, 10.88, 51.18], [4.4, 10.88, 51.18], [1.22, 10.89, 51.28], [9.42, 8.19, 49.75], [2.84, 8.19, 49.74], [6.13, 8.19, 49.94], [1.23, 10.88, 48.25], [6.14, 10.88, 48.31], [7.76, 8.19, 46.76], [4.5, 8.19, 46.76], [1.22, 8.19, 46.78], [9.41, 5.5, 45.25], [2.85, 5.5, 45.25], [6.14, 5.5, 45.23], [1.22, 8.19, 43.74], [6.13, 8.19, 43.73], [7.76, 10.88, 42.21], [4.5, 10.88, 42.21], [1.22, 10.88, 42.23], [9.41, 8.19, 40.7], [2.85, 8.19, 40.7], [6.14, 8.19, 40.68], [1.22, 10.88, 39.19], [6.13, 10.88, 39.18], [7.76, 8.19, 37.66], [4.5, 8.19, 37.66], [1.22, 8.19, 37.68], [9.41, 5.5, 36.15], [2.85, 5.5, 36.15], [6.14, 5.5, 36.13], [1.26, 8.24, 34.46], [6.15, 8.32, 34.39], [7.77, 11.14, 33.04], [4.45, 11.12, 33.01], [1.21, 10.87, 32.55], [9.32, 8.02, 31.47], [3.01, 7.81, 31.36], [6.14, 9.23, 31.22], [6.16, 6.6, 30.19]], "relaxed_positions_A": [[3.68, 3.73, 7.75], [1.23, 1.97, 8.56], [1.22, 7.08, 8.57], [3.68, 1.13, 10.02], [3.68, 6.14, 10.18], [1.23, 3.94, 10.96], [1.23, 7.95, 12.24], [3.68, 2.15, 12.91], [3.68, 5.22, 13.2], [1.23, 2.84, 14.55], [1.23, 5.91, 14.84], [3.68, 0.17, 15.51], [3.68, 4.21, 16.8], [1.23, 1.88, 17.47], [1.23, 6.87, 17.76], [3.68, 1.19, 19.11], [3.68, 6.19, 19.4], [1.23, 3.86, 20.06], [1.23, 7.89, 21.35], [3.68, 2.15, 22.02], [3.68, 5.22, 22.31], [1.23, 2.84, 23.66], [1.23, 5.91, 23.95], [3.71, 0.13, 24.58], [3.55, 4.23, 25.89], [1.22, 1.89, 26.66], [1.23, 7.09, 27.01], [3.7, 1.1, 28.12], [3.73, 6.13, 28.4], [1.22, 4.64, 29.48], [3.68, 11.8, 7.75], [1.23, 10.04, 8.56], [1.22, 15.15, 8.57], [3.68, 9.2, 10.02], [3.68, 14.21, 10.18], [1.23, 12.0, 10.96], [1.23, 16.01, 12.24], [3.68, 10.22, 12.91], [3.68, 13.29, 13.2], [1.23, 10.91, 14.55], [1.23, 13.98, 14.84], [3.68, 8.24, 15.51], [3.68, 12.27, 16.8], [1.23, 9.95, 17.47], [1.23, 14.94, 17.76], [3.68, 9.26, 19.11], [3.68, 14.25, 19.4], [1.23, 11.93, 20.06], [1.23, 15.96, 21.35], [3.68, 10.22, 22.02], [3.68, 13.29, 22.31], [1.23, 10.91, 23.66], [1.23, 13.98, 23.95], [3.67, 8.25, 24.64], [3.68, 12.2, 25.97], [1.23, 10.04, 26.71], [1.23, 14.9, 26.8], [4.02, 9.14, 28.41], [3.64, 14.23, 28.47], [1.23, 11.99, 29.2], [8.6, 3.73, 7.75], [6.14, 1.97, 8.56], [6.13, 7.08, 8.57], [8.59, 1.13, 10.02], [8.59, 6.14, 10.18], [6.14, 3.94, 10.96], [6.14, 7.95, 12.24], [8.59, 2.15, 12.91], [8.59, 5.22, 13.2], [6.14, 2.84, 14.55], [6.14, 5.91, 14.84], [8.59, 0.17, 15.51], [8.59, 4.21, 16.8], [6.14, 1.88, 17.47], [6.14, 6.87, 17.76], [8.59, 1.19, 19.11], [8.59, 6.19, 19.4], [6.14, 3.86, 20.06], [6.14, 7.89, 21.35], [8.59, 2.15, 22.02], [8.59, 5.22, 22.31], [6.14, 2.84, 23.66], [6.14, 5.91, 23.95], [8.56, 0.13, 24.58], [8.72, 4.23, 25.88], [6.13, 1.79, 26.52], [6.13, 6.9, 26.74], [8.57, 1.11, 28.11], [8.55, 6.13, 28.38], [6.14, 3.92, 28.82], [8.6, 11.8, 7.75], [6.14, 10.04, 8.56], [6.13, 15.15, 8.57], [8.59, 9.2, 10.02], [8.59, 14.21, 10.18], [6.14, 12.0, 10.96], [6.14, 16.01, 12.24], [8.59, 10.22, 12.91], [8.59, 13.29, 13.2], [6.14, 10.91, 14.55], [6.14, 13.98, 14.84], [8.59, 8.24, 15.51], [8.59, 12.27, 16.8], [6.14, 9.95, 17.47], [6.14, 14.94, 17.76], [8.59, 9.26, 19.11], [8.59, 14.25, 19.4], [6.14, 11.93, 20.06], [6.14, 15.96, 21.35], [8.59, 10.22, 22.02], [8.59, 13.29, 22.31], [6.14, 10.91, 23.66], [6.14, 13.98, 23.95], [8.61, 8.25, 24.65], [8.59, 12.19, 25.97], [6.14, 9.98, 26.51], [6.14, 14.87, 26.85], [8.26, 9.13, 28.41], [8.64, 14.23, 28.47], [6.14, 12.23, 29.43], [1.25, 13.57, 52.81], [7.87, 0.12, 51.26], [4.41, 0.12, 51.26], [1.23, 0.13, 51.36], [9.43, 13.56, 49.83], [2.85, 13.56, 49.82], [6.14, 13.56, 50.01], [1.23, 0.12, 48.33], [6.15, 0.11, 48.38], [7.77, 13.56, 46.84], [4.51, 13.56, 46.84], [1.23, 13.56, 46.86], [9.42, 10.87, 45.33], [2.86, 10.87, 45.33], [6.14, 10.87, 45.31], [1.23, 13.56, 43.81], [6.14, 13.56, 43.8], [7.77, 0.12, 42.29], [4.51, 0.12, 42.29], [1.23, 0.12, 42.31], [9.42, 13.56, 40.78], [2.86, 13.56, 40.78], [6.14, 13.56, 40.76], [1.23, 0.12, 39.26], [6.14, 0.12, 39.25], [7.77, 13.56, 37.74], [4.51, 13.56, 37.74], [1.23, 13.56, 37.76], [9.42, 10.87, 36.23], [2.86, 10.87, 36.23], [6.14, 10.87, 36.21], [1.23, 13.46, 34.47], [6.12, 13.54, 35.04], [7.7, 0.03, 33.35], [4.58, 0.04, 33.35], [1.23, 0.14, 33.12], [1.21, 15.77, 29.97], [3.22, 13.88, 31.52], [6.13, 13.71, 32.26], [9.05, 13.84, 31.53], [1.25, 2.82, 52.81], [7.87, 5.5, 51.26], [4.41, 5.5, 51.26], [1.23, 5.51, 51.36], [9.43, 2.8, 49.83], [2.85, 2.81, 49.82], [6.14, 2.81, 50.01], [1.23, 5.49, 48.33], [6.15, 5.49, 48.38], [7.77, 2.81, 46.84], [4.51, 2.81, 46.84], [1.23, 2.81, 46.86], [9.42, 0.12, 45.33], [2.86, 0.12, 45.33], [6.14, 0.12, 45.31], [1.23, 2.81, 43.81], [6.14, 2.81, 43.8], [7.77, 5.49, 42.29], [4.51, 5.5, 42.29], [1.23, 5.5, 42.31], [9.42, 2.81, 40.78], [2.86, 2.81, 40.78], [6.14, 2.81, 40.76], [1.23, 5.5, 39.26], [6.14, 5.49, 39.25], [7.77, 2.81, 37.74], [4.51, 2.81, 37.74], [1.23, 2.81, 37.76], [9.42, 0.12, 36.23], [2.86, 0.12, 36.23], [6.14, 0.12, 36.21], [1.24, 2.8, 34.73], [6.16, 2.77, 34.8], [7.85, 5.22, 33.13], [4.47, 5.2, 33.19], [1.24, 5.36, 32.98], [9.27, 2.52, 31.97], [3.02, 2.53, 31.95], [6.15, 2.66, 31.78], [6.14, 15.78, 30.15], [1.25, 8.2, 52.81], [7.87, 10.88, 51.26], [4.41, 10.87, 51.26], [1.23, 10.88, 51.36], [9.43, 8.18, 49.83], [2.85, 8.18, 49.82], [6.14, 8.18, 50.01], [1.23, 10.87, 48.33], [6.15, 10.87, 48.38], [7.77, 8.18, 46.84], [4.51, 8.18, 46.84], [1.23, 8.18, 46.86], [9.42, 5.5, 45.33], [2.86, 5.5, 45.33], [6.14, 5.49, 45.31], [1.23, 8.18, 43.81], [6.14, 8.18, 43.8], [7.77, 10.87, 42.29], [4.51, 10.87, 42.29], [1.23, 10.87, 42.31], [9.42, 8.18, 40.78], [2.86, 8.18, 40.78], [6.14, 8.18, 40.76], [1.23, 10.87, 39.26], [6.14, 10.87, 39.25], [7.77, 8.18, 37.74], [4.51, 8.18, 37.74], [1.23, 8.18, 37.76], [9.42, 5.5, 36.23], [2.86, 5.5, 36.23], [6.14, 5.49, 36.21], [1.26, 8.24, 34.47], [6.14, 8.33, 34.38], [7.8, 11.14, 33.05], [4.43, 11.13, 33.01], [1.21, 10.87, 32.63], [9.31, 8.0, 31.44], [3.01, 7.81, 31.35], [6.14, 9.25, 31.25], [6.17, 6.62, 30.2]], "largest_force_eV_per_A": 0.046}, "notes_on_the_results": {"warnings": ["Na₃Sb's bare levels, and so the dipole, are those of its partly filled plane, and may be far from a real surface's. So may the line-up, where the crystals hardly bond.", "The joined cell has rearranged, moving an atom of Na in Na₃Sb by 4.4 Å, and another search could end elsewhere."]}, "run_times": ["structure search with the learned potential PET-MAD and D3 (240 atoms): 424 s on 16 vCPUs (AMD EPYC).", "r²SCAN+rVV10 potentials and edges of a bulk crystal in our DFT code, 2 runs (8 to 12 atoms): 6 to 9 s each on 16 vCPUs (AMD EPYC).", "HSE06 band edges of a bulk crystal in our DFT code, 2 runs (8 to 12 atoms): 9 to 10 s each on 16 vCPUs (AMD EPYC).", "r²SCAN+rVV10 relaxation of a slab in our DFT code, 3 runs (120 to 240 atoms): 93 to 912 s each on 16 vCPUs (AMD EPYC, Intel Xeon).", "r²SCAN+rVV10 single point of a slab in our DFT code, 3 runs (120 to 240 atoms): 41 to 444 s each on 16 vCPUs (AMD EPYC)."]}